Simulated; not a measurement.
{"formula": "CsSO3Cl", "space_group": "P2_1/c", "property": "effective masses", "method": {"name": "r²SCAN without spin–orbit coupling or phonons, as the bare bands' conductivity masses, averaged over each edge's carriers at 300 K", "program": "The DFT code and BoltzTraP2 26.3.1"}, "notes": ["A carrier's mass is the harmonic mean over directions.", "The distance to the next band is the least at one k-point, among the states within 0.1 eV of the edge.", "A density-of-states mass gives the effective density of states at 300 K, and can lie under the conductivity mass where a band isn't parabolic.", "Values are capped at 50 mₑ. A heavier mass is only rough, and the interpolation's noise can make it far too light.", "Coordinates of k are in the reciprocal axes of the conventional cell.", "The remaining notes are on the crystal's structure and ground state.", "The gap in r²SCAN is typically 20 to 30% too narrow, by our tests."], "caution": "Some of these results are doubtful; see the notes after them.", "values": {"electron_mass_mₑ": 3.1, "electron_masses_by_direction_mₑ": {"at 16° from the normal to the bc plane": 1.8, "along b": 3.4, "at 16° from c": 12}, "electron_density_of_states_mass_mₑ": 2.8, "effective_density_of_conduction_states_at_300_K_per_cm3": 1.2e+20, "conduction_bottom_at": "Γ", "distance_to_the_next_conduction_band_eV": 0.03, "hole_mass_mₑ": 49, "hole_masses_by_direction_mₑ": {"at 5° from a": 35, "along b": 40, "at 5° from the normal to the ab plane": "over 50"}, "hole_density_of_states_mass_mₑ": 27, "effective_density_of_valence_states_at_300_K_per_cm3": 3.6e+21, "valence_top_at": "near k = (0.24, 0, −0.52)", "distance_to_the_next_valence_band_eV": 0.0}, "structure": {"cell": {"a": 8.191, "b": 8.209, "c": 8.159, "beta": 112.58}, "sites": [["Cs", "4e", 0.2365, 0.0883, 0.2218], ["S", "4e", 0.2085, 0.5578, 0.211], ["Cl", "4e", 0.4011, 0.6985, 0.4165], ["O", "4e", 0.0887, 0.6808, 0.105], ["O", "4e", 0.1387, 0.0462, 0.8123], ["O", "4e", 0.3151, 0.0255, 0.6313]], "relaxed_in": "r²SCAN", "starting_structure": "a guess, made by putting other elements into another crystal's structure, and relaxing or resizing it with learned potentials"}, "ground_state": {"method": "r²SCAN", "program": "dft", "energy_above_hull_meV_per_atom": 0, "magnetic_order": "none"}, "notes_on_the_results": {"notes": ["The valence band comes within 0.02 eV of its top at Γ too.", "Holes, whose edge lies at a point near k = (0.24, 0, −0.52): 35.4 mₑ at 5° from a, 40.5 along b and 120 at 5° from the normal to the ab plane, with a harmonic mean of 49.2. Their band comes within 0.02 eV of that edge at Γ, where the gap counts as direct. Their density-of-states mass, with all bands and valleys, is 27.4 mₑ. At the edge's own wavevector, the next band lies 0.04 eV lower. Among the states within 0.1 eV of the edge, that vertical distance falls to zero.", "A check of the slopes at some points suggests that the interpolation makes the holes about 8% too heavy."], "on_the_method": {"known_error": "We have no test on bands as narrow as its electrons' and holes', whose masses depend strongly on the functional, and whose real carriers often hop as small polarons."}}, "run_times": {"this_property": ["r²SCAN single point with band energies, 5 runs (24 atoms, 3×3×3 k-mesh): from 17 s (bands at 39 k-points) to 45 s (bands at 320 k-points) on 16 vCPUs (Intel Xeon), summing to 2.8 min.", "r²SCAN single point with band energies (24 atoms, 3×3×3 k-mesh, bands at 1 k-point): 33 s on 4 vCPUs (Intel Xeon).", "BoltzTraP2, band interpolation and Boltzmann transport (24 atoms, 15 bands, 466 irreducible k-points): 6 s on 4 vCPUs (Intel Xeon).", "Together these used 47 vCPU-minutes."]}}